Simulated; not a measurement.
{"series": "Adsorption of the compounds MF6 on chlorinated monoclinic HfO₂(-111), with 2.3 terminal Cl and 6.9 bridging Cl per nm²", "what_changes": "the central atom M", "about": "These values are gathered from the members' own records, and the series may have further members that aren't given here. A pair of members is compared in the methods that have both. The methods disagree on it if two put it in opposite orders, each by more than any stated margin, and it's otherwise too close to tell if one is within that margin. Signs are counted likewise. A percentage is null where the mean size is within the margin. Agreement between methods doesn't show that they're right.", "quantities": [{"quantity": "adsorption energy, in eV", "methods_and_checks": ["Plane-wave PAW DFT, with one adsorbate in a periodic slab's cell. A learned potential proposed the poses, r²SCAN+rVV10 relaxed the best, and the other functionals took its lowest structure, which they relaxed again on metals and left as it was elsewhere, so another form may be lower in them. Each value is for the lowest structure found in which the adsorbate stays whole, counted from the clean slab and the free adsorbate, and is negative for binding. A member that reacted in every start, or in effect in its lowest structure, is missing. Reactions weren't searched for and no barrier was calculated, so a member with no remark on a lower product may be only metastable too. Members can also differ in their cell, as each one's coverage shows, and unlike surfaces in their slab's thickness and in how fully they're ended."], "members": [{"member": "SF6", "note": "0.8 per nm²; no bond to the surface; its class is unchecked against measurements", "r²SCAN+rVV10": -0.27, "rev-vdW-DF2": -0.2, "RPBE-D3": -0.2, "HSE06-D3": -0.27, "ωB97M-V": -0.27}, {"member": "MoF6", "note": "0.8 per nm²; no bond to the surface; its class is unchecked against measurements", "r²SCAN+rVV10": -0.33, "rev-vdW-DF2": -0.24, "RPBE-D3": -0.3, "HSE06-D3": -0.41, "ωB97M-V": -0.33}, {"member": "WF6", "note": "0.8 per nm²; no bond to the surface; its class is unchecked against measurements", "r²SCAN+rVV10": -0.32, "rev-vdW-DF2": -0.24, "RPBE-D3": -0.3, "HSE06-D3": -0.42, "ωB97M-V": -0.33}], "agreement": {"margin": 0.05, "all methods": {"on_each_member's_sign": {"agree": 3, "disagree": 0}, "on_each_pair's_order": {"agree": 0, "disagree": 0, "too_close_to_tell": 3}}, "rev-vdW-DF2 against r²SCAN+rVV10": {"on_each_member's_sign": {"agree": 3, "disagree": 0}, "on_each_pair's_order": {"agree": 0, "disagree": 0, "too_close_to_tell": 3}, "mean_difference": 0.08, "mean_absolute_difference_as_percent_of_the_mean_size": 26.1, "mean_absolute_difference_in_changes_between_members_as_percent_of_their_mean_size": null}, "RPBE-D3 against r²SCAN+rVV10": {"on_each_member's_sign": {"agree": 3, "disagree": 0}, "on_each_pair's_order": {"agree": 1, "disagree": 0, "too_close_to_tell": 2}, "mean_difference": 0.04, "mean_absolute_difference_as_percent_of_the_mean_size": 13.0, "mean_absolute_difference_in_changes_between_members_as_percent_of_their_mean_size": null}, "HSE06-D3 against r²SCAN+rVV10": {"on_each_member's_sign": {"agree": 3, "disagree": 0}, "on_each_pair's_order": {"agree": 1, "disagree": 0, "too_close_to_tell": 2}, "mean_difference": -0.06, "mean_absolute_difference_as_percent_of_the_mean_size": 19.6, "mean_absolute_difference_in_changes_between_members_as_percent_of_their_mean_size": null}, "ωB97M-V against r²SCAN+rVV10": {"on_each_member's_sign": {"agree": 3, "disagree": 0}, "on_each_pair's_order": {"agree": 1, "disagree": 0, "too_close_to_tell": 2}, "mean_difference": -0.00333, "mean_absolute_difference_as_percent_of_the_mean_size": 1.1, "mean_absolute_difference_in_changes_between_members_as_percent_of_their_mean_size": null}}}]}